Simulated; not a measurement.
{"formula": "Mg3Pt2In", "space_group": "Fd-3m", "property": "Bader charges", "method": {"name": "r²SCAN, with Bader's analysis of the density", "program": "our DFT code", "known_error": "In our tests on over 100 crystals, our DFT code's and VASP's mean charges of an element differed by 0.01 e in the median, and by about 0.3 e at most, in perchlorates, where our DFT code's match a calculation with all the electrons."}, "notes": ["A Bader charge is not an oxidation state: in a salt it's usually smaller, and in an alloy it also counts how the atoms share the space.", "Our own script averages the atoms' charges, and gives any maximum of the density on a bond between two like atoms of a non-metal or metalloid to those atoms.", "Electrons between the atoms, as in an electride, count as an atom's unless the density has a maximum there.", "The values leave out spin–orbit coupling."], "structure": {"origin_choice": 2, "cell": {"a": 12.197}, "sites": [["Mg", "48f", 0.426, 0.125, 0.125], ["Pt", "32e", 0.2255, 0.2255, 0.2255], ["In", "16c", 0, 0, 0]], "relaxed_in": "r²SCAN", "starting_structure": "a guess, made by putting other elements into another crystal's structure, and relaxing or resizing it with learned potentials"}, "values": {"mean_charges_e": {"Mg": 1.55, "Pt": -2.52, "In": 0.4}, "mean_basin_volumes_Å3": {"Mg": 7.0, "Pt": 37.3, "In": 17.8}}, "ground_state": {"method": "r²SCAN", "program": "our DFT code", "energy_above_hull_meV_per_atom": 37, "magnetic_order": "none"}, "run_times": {"this_property": ["Our DFT code, r²SCAN single point with Bader charges (24 atoms, 6×6×6 k-mesh): 92 s on 4 vCPUs (Intel Xeon)."]}}